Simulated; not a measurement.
{"formula": "Rb2MgPd2O6", "space_group": "C2/m", "property": "effective masses", "method": {"name": "r²SCAN without spin–orbit coupling or phonons, as the bare bands' conductivity masses, averaged over each edge's carriers at 300 K", "program": "The DFT code and BoltzTraP2 26.3.1", "known_error": "We have no test on the edges of a gap that may lie between d levels, whose masses depend strongly on the functional."}, "notes": ["A carrier's mass is the harmonic mean over directions.", "The distance to the next band is the least at one k-point, among the states within 0.1 eV of the edge.", "Coordinates of k are in the reciprocal axes of the conventional cell.", "The remaining notes are on the crystal's structure and ground state.", "In our tests on compounds of Rh, Ir, Pd, Pt or Au with oxygen or a halogen, the gap in r²SCAN was typically 30 to 50% narrower than HSE06's, which may itself be too wide."], "caution": "Some of these results are doubtful; see the notes after them.", "structure": {"cell": {"a": 5.329, "b": 9.281, "c": 6.619, "beta": 105.17}, "sites": [["Rb", "4g", 0, 0.1658, 0], ["Mg", "2c", 0, 0, 0.5], ["Pd", "4h", 0, 0.3339, 0.5], ["O", "4i", 0.291, 0, 0.3391], ["O", "8j", 0.2221, 0.1712, 0.6591]], "relaxed_in": "r²SCAN", "starting_structure": "a guess, made by putting other elements into another crystal's structure, and relaxing or resizing it with learned potentials"}, "values": {"electron_mass_mₑ": 1.9, "electron_masses_by_direction_mₑ": {"at 17° from [10−1]": 1.2, "along b": 1.7, "at 4° from [101]": 6.0}, "electron_density_of_states_mass_mₑ": 3.5, "effective_density_of_conduction_states_at_300_K_per_cm3": 1.6e+20, "conduction_bottom_at": "near k = (0.63, 0, −0.4)", "distance_to_the_next_conduction_band_eV": 0.32, "hole_mass_mₑ": 2.3, "hole_masses_by_direction_mₑ": {"at 2° from a": 1.5, "along b": 1.9, "at 2° from the normal to the ab plane": 9.7}, "hole_density_of_states_mass_mₑ": 4.5, "effective_density_of_valence_states_at_300_K_per_cm3": 2.4e+20, "valence_top_at": "zone-boundary point k = (0, 1, 0)", "distance_to_the_next_valence_band_eV": 0.11}, "ground_state": {"method": "r²SCAN", "program": "dft", "energy_above_hull_meV_per_atom": 0, "magnetic_order": "none"}, "notes_on_the_results": {"notes": ["The gap of these bands, 1.87 eV, is well under HSE06's with spin–orbit coupling, 3.15, so their edges may be other states than the real ones, or have other shapes."]}, "run_times": {"this_property": ["r²SCAN single point with band energies, 5 runs (11 atoms, 80 k-points): from 6 s (bands at 263 k-points) to 23 s (bands at 320 k-points) on 16 vCPUs, summing to 68 s.", "r²SCAN single point with band energies (11 atoms, 80 k-points, bands at 1 k-point): 5 s on 4 vCPUs (AMD EPYC).", "BoltzTraP2, band interpolation and Boltzmann transport (11 atoms, 6 bands, 628 irreducible k-points): 9 s on 4 vCPUs (AMD EPYC).", "Together these used 19 vCPU-minutes."]}}